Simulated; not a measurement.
{"material": "amorphous Si₆₄Y₃₆ oxynitride with 7% N", "family": "silicate, aluminate and oxynitride glasses", "design": {"Al": 0, "Mg": 0, "Sr": 0, "La": 0, "Y": 36, "Sc": 0, "Ta": 0, "Ti": 0, "nitrogen": 7}, "nominal_atomic_percent": {"Si": 23.2, "Y": 13.05, "O": 59.28, "N": 4.46}, "method": "One small cell of this glass, which a learned potential quenched from the melt. r²SCAN in the DFT code relaxed the atoms without spin, in a cell whose volume the potential had set, and HSE06 was run on the result. A gap lies between a cell's highest filled and lowest empty levels at Γ, so tail and defect states count. The formation energy is from the elements' crystals and O₂ and N₂ molecules, with no correction. The quench is many orders of magnitude faster than any real melt's, and the glass has no hydrogen or pores, so a deposited film may be denser or lighter. This composition may crystallise, unmix or lose nitrogen when it is really melted.", "check_against_measurements": "None of these values has been checked against measurements.", "atoms_in_the_cell": {"N": 3, "O": 48, "Si": 18, "Y": 11}, "shows_crystalline_order": false, "formation_energy_ev_per_atom": -3.131, "r2scan_gap_ev": 4.409, "hse06_gap_ev": 5.442, "relaxation": {"converged": true, "steps": 11, "energy_change_ev": -0.161, "largest_force_left_ev_per_angstrom": 0.04}, "structure_from_the_learned_potential": {"cubic_cell_side_angstrom": 10.324, "positions_angstrom": {"N": [[2.109, 0.755, 6.118], [1.288, 4.898, 1.828], [3.225, 6.659, 0.635]], "O": [[6.49, 1.824, 8.041], [4.178, 1.268, 4.184], [5.57, 8.008, 5.714], [4.347, 0.61, 1.221], [4.575, 0.228, 7.198], [0.7, 6.524, 9.894], [6.635, 3.026, 0.837], [2.384, 10.225, 8.788], [3.448, 7.301, 8.317], [6.884, 3.711, 3.498], [4.182, 4.678, 7.769], [0.876, 2.228, 1.035], [6.746, 0.597, 5.673], [4.607, 8.829, 9.991], [7.502, 4.591, 9.308], [9.837, 0.276, 4.954], [2.29, 4.428, 9.609], [10.187, 8.922, 9.838], [1.736, 0.654, 3.245], [9.836, 3.392, 3.217], [9.192, 4.223, 0.948], [10.208, 7.42, 4.393], [7.149, 9.575, 7.837], [10.164, 0.421, 7.581], [3.164, 2.288, 8.252], [2.978, 6.474, 3.293], [9.808, 7.526, 7.002], [3.813, 4.003, 2.481], [9.689, 7.38, 1.756], [5.708, 6.493, 9.783], [2.007, 8.715, 1.833], [7.506, 8.847, 3.555], [8.732, 2.216, 9.709], [7.65, 3.677, 5.864], [5.41, 4.918, 5.484], [2.045, 4.212, 4.452], [1.705, 4.141, 7.079], [6.744, 9.613, 1.028], [1.862, 7.033, 6.268], [9.155, 10.268, 1.903], [4.636, 8.452, 2.213], [7.685, 6.049, 4.538], [3.219, 9.206, 4.503], [6.928, 0.947, 3.03], [0.103, 2.576, 5.795], [7.03, 6.307, 7.538], [8.341, 7.056, 9.826], [10.279, 5.223, 5.511]], "Si": [[2.856, 3.885, 8.187], [6.846, 4.676, 4.795], [1.889, 5.602, 0.318], [2.785, 0.453, 4.488], [7.174, 6.213, 9.128], [4.264, 7.253, 9.703], [0.176, 3.479, 1.716], [9.771, 7.477, 0.163], [5.115, 9.526, 1.006], [7.661, 9.959, 2.381], [0.981, 3.954, 5.663], [6.225, 0.472, 7.215], [2.596, 4.844, 3.026], [0.386, 0.943, 6.168], [0.344, 6.815, 5.82], [3.174, 7.61, 2.095], [7.979, 3.416, 0.1], [3.075, 0.783, 7.593]], "Y": [[2.117, 0.525, 0.905], [4.075, 6.581, 6.25], [0.227, 9.235, 3.221], [5.313, 2.509, 2.424], [8.336, 2.065, 4.465], [9.341, 5.717, 3.157], [5.398, 9.645, 4.347], [7.667, 7.891, 6.064], [6.22, 3.884, 7.502], [1.358, 8.354, 8.168], [8.685, 0.208, 9.182]]}}, "structure_relaxed_by_dft": {"cubic_cell_side_angstrom": 10.324, "positions_angstrom": {"N": [[2.131, 0.796, 6.114], [1.267, 4.94, 1.808], [3.207, 6.677, 0.62]], "O": [[6.637, 1.672, 8.105], [4.185, 1.29, 4.158], [5.513, 7.968, 5.695], [4.365, 0.606, 1.24], [4.581, 0.251, 7.192], [0.685, 6.563, 9.882], [6.646, 3.023, 0.833], [2.389, 10.209, 8.773], [3.451, 7.295, 8.316], [6.903, 3.708, 3.515], [4.261, 4.647, 7.882], [0.901, 2.286, 1.032], [6.73, 0.58, 5.669], [4.619, 8.829, 9.988], [7.486, 4.572, 9.298], [9.875, 0.29, 4.957], [2.241, 4.449, 9.583], [10.101, 8.93, 9.777], [1.73, 0.697, 3.243], [9.842, 3.426, 3.217], [9.168, 4.252, 0.979], [10.284, 7.357, 4.328], [7.122, 9.465, 7.782], [10.151, 0.467, 7.565], [3.21, 2.277, 8.298], [2.966, 6.491, 3.27], [9.807, 7.614, 6.91], [3.784, 4.016, 2.458], [9.63, 7.411, 1.724], [5.703, 6.49, 9.788], [1.998, 8.743, 1.834], [7.523, 8.843, 3.608], [8.786, 2.246, 9.738], [7.654, 3.624, 5.882], [5.412, 4.846, 5.53], [2.015, 4.252, 4.416], [1.856, 4.128, 7.011], [6.75, 9.591, 1.06], [1.875, 7.059, 6.274], [9.154, 10.298, 1.982], [4.626, 8.449, 2.215], [7.671, 6.015, 4.583], [3.191, 9.24, 4.499], [6.891, 0.93, 3.038], [0.124, 2.603, 5.791], [6.976, 6.26, 7.517], [8.32, 7.024, 9.799], [10.276, 5.227, 5.608]], "Si": [[2.901, 3.874, 8.215], [6.846, 4.633, 4.837], [1.864, 5.628, 0.303], [2.801, 0.487, 4.465], [7.145, 6.184, 9.106], [4.268, 7.253, 9.701], [0.177, 3.515, 1.723], [9.73, 7.498, 0.132], [5.123, 9.515, 1.014], [7.657, 9.944, 2.422], [0.998, 3.978, 5.662], [6.235, 0.397, 7.204], [2.577, 4.869, 2.997], [0.414, 0.98, 6.163], [0.361, 6.822, 5.803], [3.16, 7.629, 2.084], [7.992, 3.425, 0.111], [3.081, 0.784, 7.597]], "Y": [[2.142, 0.581, 0.956], [4.093, 6.51, 6.29], [0.24, 9.252, 3.247], [5.323, 2.528, 2.443], [8.33, 2.029, 4.451], [9.272, 5.738, 3.122], [5.369, 9.643, 4.34], [7.611, 7.855, 6.066], [6.251, 3.756, 7.538], [1.336, 8.355, 8.163], [8.613, 0.284, 9.079]]}}, "run_times": ["a learned potential's quench at 7 K/ps in LAMMPS, 4 melts to a run, 4 runs (400 atoms): 3,558 to 5,885 s each on 4 vCPUs (AMD EPYC).", "a learned potential's quench of 6 small cells in LAMMPS (80 atoms): 373 s on 4 vCPUs (AMD EPYC).", "r²SCAN relaxation, 6 runs (80 atoms): 33 to 110 s each on 16 vCPUs (Intel Xeon).", "r²SCAN single point, 6 runs (80 atoms): 7 to 18 s each on 16 vCPUs (Intel Xeon).", "HSE06 single point, 6 runs (80 atoms): 16 to 38 s each on 16 vCPUs (Intel Xeon)."]}